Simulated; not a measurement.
{"material": "amorphous Si₈₁Ta₁₉ oxynitride with 28% N", "family": "silicate, aluminate and oxynitride glasses", "design": {"Al": 0, "Mg": 0, "Sr": 0, "La": 0, "Y": 0, "Sc": 0, "Ta": 19, "Ti": 0, "nitrogen": 28}, "nominal_atomic_percent": {"Si": 28.54, "Ta": 6.7, "O": 46.63, "N": 18.13}, "method": "One small cell of this glass, which a learned potential quenched from the melt. r²SCAN in the DFT code relaxed the atoms without spin, in a cell whose volume the potential had set, and HSE06 was run on the result. A gap lies between a cell's highest filled and lowest empty levels at Γ, so tail and defect states count. The formation energy is from the elements' crystals and O₂ and N₂ molecules, with no correction. The quench is many orders of magnitude faster than any real melt's, and the glass has no hydrogen or pores, so a deposited film may be denser or lighter. This composition may crystallise, unmix or lose nitrogen when it is really melted.", "check_against_measurements": "None of these values has been checked against measurements.", "atoms_in_the_cell": {"N": 15, "O": 38, "Si": 24, "Ta": 5}, "shows_crystalline_order": false, "formation_energy_ev_per_atom": -2.288, "r2scan_gap_ev": 1.881, "hse06_gap_ev": 2.832, "relaxation": {"converged": true, "steps": 9, "energy_change_ev": -0.256, "largest_force_left_ev_per_angstrom": 0.038}, "structure_from_the_learned_potential": {"cubic_cell_side_angstrom": 10.48, "positions_angstrom": {"N": [[5.165, 1.088, 9.571], [2.868, 8.972, 3.019], [2.933, 0.666, 7.999], [6.789, 9.779, 0.499], [10.245, 4.169, 5.593], [8.698, 7.243, 7.364], [8.965, 6.549, 4.576], [7.559, 7.95, 2.675], [6.788, 5.322, 2.856], [5.23, 9.26, 3.622], [6.828, 8.195, 5.44], [5.81, 7.235, 8.006], [4.028, 7.667, 5.598], [2.031, 8.407, 7.794], [7.382, 2.634, 9.055]], "O": [[9.209, 5.976, 1.923], [4.961, 3.959, 9.224], [5.175, 2.865, 4.132], [4.415, 6.634, 2.98], [0.368, 5.442, 10.45], [7.8, 7.108, 9.904], [9.649, 9.28, 0.624], [5.189, 9.717, 7.206], [1.221, 2.805, 7.56], [0.959, 6.899, 5.502], [9.336, 9.187, 5.614], [4.995, 4.102, 1.775], [5.376, 6.315, 0.441], [2.951, 6.353, 9.768], [3.015, 2.467, 5.791], [10.416, 9.89, 3.398], [9.35, 1.349, 0.101], [2.649, 3.418, 3.397], [7.214, 5.109, 8.24], [1.149, 0.367, 6.44], [0.952, 5.501, 3.561], [9.552, 1.444, 5.048], [3.405, 0.959, 3.817], [0.353, 3.703, 1.913], [0.439, 10.341, 8.956], [7.934, 3.149, 6.441], [6.848, 1.972, 1.179], [5.259, 1.955, 7.344], [8.126, 3.197, 3.807], [4.569, 0.516, 1.626], [8.604, 3.826, 0.639], [9.607, 4.01, 8.296], [1.222, 0.161, 0.983], [1.233, 5.447, 7.56], [3.769, 5.655, 7.408], [1.317, 7.608, 1.075], [7.799, 10.347, 3.886], [2.468, 5.216, 1.504]], "Si": [[2.105, 1.661, 6.861], [5.315, 5.715, 1.952], [8.993, 2.98, 5.2], [9.32, 10.388, 4.546], [10.472, 5.756, 4.852], [10.397, 0.127, 10.433], [1.779, 6.188, 0.386], [8.11, 2.397, 0.077], [8.496, 7.766, 5.843], [5.444, 8.185, 6.562], [4.099, 7.951, 3.909], [5.782, 0.606, 0.564], [6.861, 8.994, 3.898], [4.052, 10.261, 2.96], [7.475, 6.755, 8.301], [1.651, 4.401, 2.638], [5.676, 2.551, 8.821], [1.613, 10.001, 7.834], [8.064, 3.754, 7.951], [9.869, 4.74, 1.075], [3.574, 2.47, 4.295], [4.616, 0.545, 7.989], [8.125, 6.386, 3.095], [0.375, 4.146, 7.253]], "Ta": [[1.16, 9.163, 2.148], [7.927, 8.412, 0.77], [6.454, 3.377, 2.847], [2.36, 6.91, 6.804], [4.669, 5.847, 9.045]]}}, "structure_relaxed_by_dft": {"cubic_cell_side_angstrom": 10.48, "positions_angstrom": {"N": [[5.194, 1.059, 9.573], [2.856, 9.003, 3.032], [2.963, 0.672, 7.951], [6.782, 9.766, 0.553], [10.252, 4.177, 5.633], [8.712, 7.214, 7.361], [8.977, 6.528, 4.579], [7.586, 7.923, 2.663], [6.745, 5.34, 2.849], [5.236, 9.206, 3.563], [6.829, 8.184, 5.432], [5.794, 7.192, 7.98], [3.995, 7.685, 5.601], [2.012, 8.455, 7.757], [7.386, 2.629, 9.036]], "O": [[9.21, 5.91, 1.949], [4.946, 3.93, 9.174], [5.207, 2.857, 4.144], [4.356, 6.619, 2.977], [0.362, 5.456, 10.478], [7.783, 7.139, 9.904], [9.687, 9.276, 0.617], [5.204, 9.682, 7.224], [1.287, 2.873, 7.617], [0.977, 6.914, 5.434], [9.321, 9.179, 5.584], [4.991, 4.087, 1.822], [5.335, 6.274, 0.44], [2.928, 6.419, 9.786], [3.023, 2.554, 5.797], [10.4, 9.903, 3.384], [9.37, 1.346, 0.086], [2.661, 3.35, 3.357], [7.218, 5.116, 8.294], [1.126, 0.482, 6.451], [0.946, 5.422, 3.551], [9.485, 1.459, 5.007], [3.462, 0.922, 3.927], [0.364, 3.65, 1.882], [0.444, 10.385, 8.925], [7.932, 3.184, 6.452], [6.86, 1.963, 1.138], [5.277, 1.922, 7.336], [8.116, 3.29, 3.833], [4.612, 0.592, 1.687], [8.605, 3.81, 0.637], [9.619, 3.981, 8.319], [1.254, 0.133, 0.953], [1.162, 5.529, 7.568], [3.693, 5.692, 7.456], [1.308, 7.566, 1.172], [7.773, 10.333, 3.853], [2.467, 5.176, 1.491]], "Si": [[2.138, 1.732, 6.876], [5.273, 5.723, 1.947], [8.985, 3.015, 5.215], [9.284, 10.387, 4.523], [0.007, 5.737, 4.84], [10.41, 0.11, 10.407], [1.787, 6.18, 0.4], [8.131, 2.384, 0.044], [8.491, 7.753, 5.851], [5.435, 8.166, 6.548], [4.084, 7.936, 3.911], [5.794, 0.613, 0.579], [6.862, 8.958, 3.888], [4.081, 10.267, 2.988], [7.476, 6.769, 8.304], [1.657, 4.34, 2.612], [5.678, 2.525, 8.809], [1.608, 10.051, 7.784], [8.071, 3.78, 7.964], [9.88, 4.711, 1.079], [3.608, 2.469, 4.313], [4.639, 0.515, 7.977], [8.129, 6.354, 3.111], [0.392, 4.178, 7.29]], "Ta": [[1.162, 9.169, 2.151], [7.942, 8.42, 0.773], [6.459, 3.386, 2.831], [2.309, 6.945, 6.79], [4.662, 5.836, 9.016]]}}, "run_times": ["a learned potential's quench at 7 K/ps in LAMMPS, 4 melts to a run, 4 runs (400 to 403 atoms): 3,954 to 4,031 s each on 4 vCPUs (Intel Xeon).", "a learned potential's quench of 6 small cells in LAMMPS (82 atoms): 208 s on 4 vCPUs (AMD EPYC).", "r²SCAN relaxation, 6 runs (77 to 82 atoms): 39 to 84 s each on 16 vCPUs (AMD EPYC).", "r²SCAN single point, 6 runs (77 to 82 atoms): 5 to 9 s each on 16 vCPUs (AMD EPYC, Intel Xeon).", "HSE06 single point, 6 runs (77 to 82 atoms): 11 to 20 s each on 16 vCPUs (AMD EPYC, Intel Xeon)."]}